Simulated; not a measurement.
{"property": "how strain changes a point defect's energies", "host": "bixbyite Sc2O3", "formula": "Sc2O3", "defect": "F on a site of O paired with an interstitial H", "symbol": "F_O–H_i", "method": "Plane-wave PAW DFT, in a supercell of 160 sites with one k-point away from Γ, Gaussian smearing of 0.01 eV and no symmetry, at 0 K and without vibrations, dispersion or spin–orbit coupling. Each charge starts from its own lowest site, structure and spin, which a search of many sites, rebonded shapes and random moves had found in r²SCAN and HSE06, without strain and with an older build. HSE06 relaxed the atoms to 0.005 eV/Å without strain, and to 0.01 at each strain of the series. DD-r²SCAN and r²SCAN each moved the atoms again, without strain. Each method has its own lattice and elastic constants, and its cutoff's middle is 510 eV in HSE06, 570 eV in DD-r²SCAN and 570 eV in r²SCAN. DD-r²SCAN is a dielectric-dependent global hybrid on r²SCAN, whose 23.5% of exact exchange is the inverse of r²SCAN's optical permittivity. Each relaxed cell was searched for lower electronic states. A strained one starts from the unstrained structure and magnetic order, so another form may come lower under strain. Dipoles come from the stress less the perfect supercell's, averaged over the defect's own symmetry. Charged formation energies have Kumagai and Oba's correction, with r²SCAN's static permittivity and its slope in the strain. Their dipoles take the band edge's own slope, in place of the program's estimated offset.", "known_error": "Against measurements, and as a share of their mean size, HSE06 missed the volumes of 12 dopants in Si, Ge, GaAs and diamond by 20% on average, the pressure shifts of 16 levels in Si, Ge, GaAs and InP by 19%, and the traceless dipoles of 6 defects in Si and diamond by 26%, with every clear sign right. Most of those levels' shifts are largely the band's own. No other host was checked, and so no oxide or nitride.", "definitions": "Strain and stress are positive in tension. The conventional cell's a lies along x and its b in the plane of x and y, and tensors are listed as xx, yy, zz, yz, xz and xy. The elastic dipole is minus the formation energy's slope in the strain, with the atoms' chemical potentials fixed. The relaxation volume is that energy's slope in the pressure, where 1 Å³ is 6.24 meV/GPa. It's the crystal's change of volume at a fixed number of sites. An atom's listed neighbours are only its nearest, and may leave out bonds that are over about a tenth longer. A charged defect's values depend on where its electrons go, and have the Fermi level tied to the valence band's top unless they name the conduction band. Where a strain splits either edge, dipoles and slopes take its mean, while the series takes the highest valence state and the lowest conduction one. Under biaxial strain the crystal is a film on the named plane with a free face, and under uniaxial stress a bar along the named direction with free sides, both by linear elasticity. Slopes are for the printed orientation under each equivalent plane or direction. The series takes at each sign the one that lowers the energy most, as if the defect could turn. Each charge is oriented and turned by itself, so the difference of two charges' printed slopes needn't be a level's. The values hold only for the printed form and its copies under the host's symmetry. Any form on an unlike site or along an unlike bond wasn't strained, though it can lie close in energy and have slopes of the other sign.", "notes": ["At the charge +2: In the search this pair lay above its separated parts at every Fermi level, so it isn't bound, and would last only while they can't move.", "By the search it can also take the charge -2 and -1, at which it wasn't strained."], "host_crystal": {"space_group": "Ia-3", "a_b_c_Å": {"HSE06": [9.825, 9.825, 9.825], "DD-r²SCAN": [9.799, 9.799, 9.799], "r²SCAN": [9.834, 9.834, 9.834]}, "volume_per_atom_Å3": {"HSE06": 11.85, "DD-r²SCAN": 11.76, "r²SCAN": 11.89}, "bulk_modulus_GPa": {"HSE06": 182, "DD-r²SCAN": 192, "r²SCAN": 182}, "elastic_constants_in_HSE06_GPa": {"C11": 292, "C12": 128, "C44": 95}, "band_gap_eV": {"HSE06": 5.71, "DD-r²SCAN": 6.73, "r²SCAN": 4.44}, "gap_under_pressure_meV_per_GPa": {"HSE06": 8.1, "DD-r²SCAN": 8.1, "r²SCAN": 8.3}, "dipole_to_add_per_unit_charge_for_the_conduction_band_in_HSE06_eV": [1.5, 1.5, 1.5, 0.0, 0.0, 0.0]}, "states": [{"charge": 2, "net_spin_μB": 0, "structure_in_HSE06": {"point_group_within_0.1_Å": "1", "in_words": "One H lies between the sites, with 1 O at 0.99 Å. One F has 4 Sc at 2.18 to 2.31 Å, and lies on a site of O, which in the perfect crystal has 4 neighbours at a mean 2.12 Å.", "nearest_atoms_Å": ["F 0.73 1.13 -0.88", "H -0.73 -1.13 0.89", "O -1.36 -1.48 1.57", "Sc 2.35 2.23 -1.85", "Sc -0.63 -0.37 -1.85", "Sc -0.63 1.86 0.77", "Sc 1.98 -0.35 0.38"]}, "Bader_charges_and_volumes_in_HSE06": "H +0.61 e and 1.4 Å³; F -0.85 e and 12.7 Å³; the perfect host's O -1.43 e and 14.1 Å³; the perfect host's Sc +2.14 e and 8.4 Å³", "elastic_dipole_eV": {"HSE06": [4.7, 6.8, 4.2, 1.4, 0.6, -0.3], "DD-r²SCAN": [4.5, 6.5, 4.0, 1.5, 0.6, -0.4], "r²SCAN": [4.7, 6.6, 4.1, 1.5, 0.6, -0.4]}, "relaxation_volume_Å3": {"HSE06": 4.6, "DD-r²SCAN": 4.2, "r²SCAN": 4.5}, "relaxation_volume_with_the_Fermi_level_at_the_conduction_band_Å3": {"HSE06": 7.2, "DD-r²SCAN": 6.8, "r²SCAN": 7.1}, "slopes_of_the_formation_energy": {"meV_per_%_of_biaxial_strain": {"(0 0 1)": {"HSE06": -79, "DD-r²SCAN": -76, "r²SCAN": -76}, "(0 1 0)": {"HSE06": -30, "DD-r²SCAN": -27, "r²SCAN": -28}, "(1 0 0)": {"HSE06": -68, "DD-r²SCAN": -65, "r²SCAN": -65}}, "meV_per_%_of_strain_under_uniaxial_stress": {"[1 1 0]": {"HSE06": -26, "DD-r²SCAN": -24, "r²SCAN": -24}, "[1 -1 0]": {"HSE06": -34, "DD-r²SCAN": -34, "r²SCAN": -34}, "[1 0 -1]": {"HSE06": -4, "DD-r²SCAN": -3, "r²SCAN": -3}, "[1 0 1]": {"HSE06": -18, "DD-r²SCAN": -18, "r²SCAN": -18}, "[0 1 -1]": {"HSE06": -9, "DD-r²SCAN": -6, "r²SCAN": -6}, "[0 1 1]": {"HSE06": -43, "DD-r²SCAN": -44, "r²SCAN": -43}}}}, {"charge": 0, "net_spin_μB": 0, "structure_in_HSE06": {"point_group_within_0.1_Å": "1", "in_words": "One H lies between the sites, with 3 Sc at 1.96 to 2.12 Å, 3 O at 2.31 to 2.33 Å and 1 Sc at 2.31 Å. One F has 3 Sc at 2.16 to 2.28 Å and 1 Sc at 2.49 Å, and lies on a site of O, which in the perfect crystal has 4 neighbours at a mean 2.12 Å. The host's other largest moves are Sc by 0.32 Å.", "nearest_atoms_Å": ["H 1.33 -1.36 -1.05", "F -1.33 1.36 1.05", "Sc 0.47 -0.15 0.22", "Sc 2.64 -2.69 -0.09", "Sc -0.02 -2.31 -2.37", "Sc -2.25 2.96 -0.06", "Sc -2.20 -0.01 2.53", "Sc -0.03 2.55 2.49", "O 1.42 -3.60 -1.60", "Sc 2.65 -0.01 -2.39", "O -0.93 -0.79 -1.15", "O 1.90 -1.26 1.21"]}, "Bader_charges_and_volumes_in_HSE06": "H -0.61 e and 6.7 Å³; F -0.85 e and 12.8 Å³", "elastic_dipole_eV": {"HSE06": [4.6, 5.4, 4.9, 0.4, -0.1, -1.3], "DD-r²SCAN": [4.5, 5.3, 4.9, 0.5, 0.0, -1.3], "r²SCAN": [4.4, 5.1, 4.7, 0.5, 0.0, -1.2]}, "relaxation_volume_Å3": {"HSE06": 4.4, "DD-r²SCAN": 4.1, "r²SCAN": 4.1}, "slopes_of_the_formation_energy": {"meV_per_%_of_biaxial_strain": {"(0 0 1)": {"HSE06": -57, "DD-r²SCAN": -55, "r²SCAN": -53}, "(0 1 0)": {"HSE06": -48, "DD-r²SCAN": -47, "r²SCAN": -44}, "(1 0 0)": {"HSE06": -64, "DD-r²SCAN": -62, "r²SCAN": -59}}, "meV_per_%_of_strain_under_uniaxial_stress": {"[1 1 0]": {"HSE06": -5, "DD-r²SCAN": -5, "r²SCAN": -5}, "[1 -1 0]": {"HSE06": -38, "DD-r²SCAN": -37, "r²SCAN": -35}, "[1 0 -1], [0 1 -1]": {"HSE06": -19, "DD-r²SCAN": -18, "r²SCAN": -17}, "[1 0 1]": {"HSE06": -17, "DD-r²SCAN": -17, "r²SCAN": -17}, "[0 1 1]": {"HSE06": -29, "DD-r²SCAN": -30, "r²SCAN": -28}}}}], "levels": [{"transition": "(+2/0)", "above_the_valence_band_eV": {"HSE06": 3.5, "DD-r²SCAN": 4.0, "r²SCAN": 2.67}, "growth_of_its_distance_from_the_valence_band_meV_per_GPa": {"HSE06": -1, "DD-r²SCAN": 0, "r²SCAN": -1}, "growth_of_its_distance_from_the_conduction_band_meV_per_GPa": {"HSE06": 9, "DD-r²SCAN": 8, "r²SCAN": 9}}], "agreement_of_the_methods": "Each of the defect's volumes and slopes has 3 methods. Of the 19 that aren't close to zero, they agree on every sign, and their range is a median 6% of the largest size.", "series_in_HSE06": {"hydrostatic_pressure": {"volume_change_%": [-1.5, 0.0, 1.5], "pressure_GPa": [2.83, 0.0, -2.64], "band_gap_eV": [5.734, 5.712, 5.69], "charge_+2": {"change_in_formation_energy_meV": [78, 0, -79], "the_same_at_the_conduction_band_meV": [121, 0, -124], "mean_distance_from_H_to_its_1_nearest_O_Å": [0.993, 0.992, 0.991], "mean_distance_from_F_to_its_4_nearest_Sc_Å": [2.236, 2.249, 2.263]}, "charge_0": {"change_in_formation_energy_meV": [74, 0, -75], "mean_distance_from_H_to_its_3_nearest_Sc_Å": [2.051, 2.056, 2.061], "mean_distance_from_F_to_its_3_nearest_Sc_Å": [2.204, 2.212, 2.219]}, "(+2/0)_above_the_valence_band_eV": [3.494, 3.498]}, "biaxial_strain_on_(0 0 1)_unless_another_is_named": {"strain_%": [-2.0, -1.0, 0.0, 1.0, 2.0], "stress_GPa": [-6.55, -3.17, 0.0, 2.97, 5.76], "volume_change_per_unit_strain": 1.13, "band_gap_eV": [5.673, 5.697, 5.712, 5.649, 5.582], "rise_of_the_valence_top_beyond_its_mean_slope_meV": [67, 31, 0, 46, 92], "charge_+2": {"plane": ["(0 1 0)", "(0 1 0)", null, "(0 0 1)", "(0 0 1)"], "change_in_formation_energy_meV": [179, 88, 0, 11, 22], "the_same_at_the_conduction_band_meV": [101, 57, 0, -115, -239], "mean_distance_from_H_to_its_1_nearest_O_Å": [1.002, 0.997, 0.992, 0.992, 0.993], "mean_distance_from_F_to_its_4_nearest_Sc_Å": [2.225, 2.237, 2.249, 2.26, 2.272]}, "charge_0": {"plane": ["(0 1 0)", "(0 1 0)", null, "(1 0 0)", "(1 0 0)"], "change_in_formation_energy_meV": [107, 51, 0, -61, -117], "mean_distance_from_H_to_its_3_nearest_Sc_Å": [2.046, 2.051, 2.056, 2.056, 2.053], "mean_distance_from_F_to_its_3_nearest_Sc_Å": [2.205, 2.208, 2.212, 2.213, 2.215]}}, "uniaxial_stress_along_[1 1 0]_unless_another_is_named": {"strain_%": [-1.0, 0.0, 1.0], "stress_GPa": [-2.39, 0.0, 2.29], "volume_change_per_unit_strain": 0.43, "band_gap_eV": [5.704, 5.712, 5.688], "rise_of_the_valence_top_beyond_its_mean_slope_meV": [15, 0, 18], "charge_+2": {"direction": ["[1 0 -1]", null, "[0 1 1]"], "change_in_formation_energy_meV": [33, 0, -9], "the_same_at_the_conduction_band_meV": [17, 0, -58], "mean_distance_from_H_to_its_1_nearest_O_Å": [0.995, 0.992, 0.991], "mean_distance_from_F_to_its_4_nearest_Sc_Å": [2.243, 2.249, 2.252]}, "charge_0": {"direction": ["[1 1 0]", null, "[1 -1 0]"], "change_in_formation_energy_meV": [4, 0, -38], "mean_distance_from_H_to_its_3_nearest_Sc_Å": [2.057, 2.056, 2.061], "mean_distance_from_F_to_its_3_nearest_Sc_Å": [2.203, 2.212, 2.211]}}}, "run_times": ["HSE06 relaxation and search for lower states of the perfect supercell, in the DFT code (160 atoms): 33 s on one H200.", "HSE06 relaxation and search for lower states, in the DFT code, 2 runs (161 atoms): 36 s each on one H100.", "HSE06 relaxations and searches for lower states under strain of the perfect supercell, in the DFT code, 8 runs (160 atoms): 60 to 115 s each on one H200.", "HSE06 relaxations and searches for lower states under strain, in the DFT code, 2 runs (161 atoms): 236 to 254 s each on one H100.", "DD-r²SCAN relaxation and search for lower states of the perfect supercell, in the DFT code (160 atoms): 51 s on one H200.", "DD-r²SCAN relaxation and search for lower states, in the DFT code, 2 runs (161 atoms): 53 to 58 s each on one H100.", "r²SCAN relaxation and search for lower states of the perfect supercell, in the DFT code (160 atoms): 311 s on 8 vCPUs (AMD EPYC).", "r²SCAN relaxation and search for lower states, in the DFT code, 2 runs (161 atoms): 366 to 1,193 s each on 8 vCPUs (AMD EPYC, Intel Xeon)."]}